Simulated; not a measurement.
{"formula": "Y2Pd6Sn", "space_group": "P-3m1", "property": "orbital make-up of the electronic states", "method": {"name": "r²SCAN, with Löwdin's projections of the states", "program": "our DFT code", "known_error": "In our tests on 61 crystals, our DFT code and VASP agreed within 0.05 eV on a centre and 1 point on a share nine times in ten, but another choice of orbitals often changes a share by 10 to 60% of itself, and typically moves a centre by 0.1 eV, or by 0.3 for an early metal's d and 0.7 for a metal's p."}, "notes": ["Our DFT code projects the states on free atoms' orbitals, made orthogonal by Löwdin's method, and our own script averages over energy, so counts and shares are approximate.", "A shell's centre is the mean energy of the middle 80% of its filled states, over all its element's atoms, and its marks are the means around their 10% and 90% points. Its count includes its share of the bonds, so a formally empty shell has one too.", "Energies are from the Fermi level, and states are counted down to −12 eV, or −17 for Y 4d, Sn 5s and Sn 5p. A shell may have gaps between its marks, so its centre is a mean and needn't be a level. Weight in a distant band can pull a mark far out, and the centre too.", "Densities of states are of both spins, and are converged to about 5%, except beside narrow peaks and in dips. Those at the Fermi level are averaged over about 0.1 eV, so beside a steep edge they take in its tail.", "The rest of the states lies in shells that aren't named, such as most elements' outer s, or in no orbital, as between the atoms. Most metals' empty p shells aren't projected on, so their neighbours' counts and shares take in part of that weight.", "The d shell of Y is wide enough to take in part of the neighbours' states, so its weight in the filled states and at the Fermi level can be too high.", "These states are calculated without spin–orbit coupling, which would split Sn 5p."], "structure": {"cell": {"a": 5.701, "c": 5.993}, "sites": [["Y", "2d", "1/3", "2/3", 0.1817], ["Pd", "6i", 0.1756, 0.8244, 0.6795], ["Sn", "1a", 0, 0, 0]], "relaxed_in": "r²SCAN", "starting_structure": "a guess, made by putting other elements into a known structure and scaling its cell"}, "values": {"filled_shells": {"Y 4d": {"electrons_per_atom": 1.8, "centre_eV": -2.76, "lower_mark_eV": -5.1, "upper_mark_eV": -0.6}, "Pd 4d": {"electrons_per_atom": 9.3, "centre_eV": -3.1, "lower_mark_eV": -4.6, "upper_mark_eV": -1.5}, "Sn 5s": {"electrons_per_atom": 1.3, "centre_eV": -8.42, "lower_mark_eV": -9.2, "upper_mark_eV": -2.1}, "Sn 5p": {"electrons_per_atom": 2.7, "centre_eV": -3.84, "lower_mark_eV": -5.5, "upper_mark_eV": -0.6}}, "states_at_the_fermi_level_per_eV_per_atom": 0.42, "mean_states_per_eV_per_atom_in_ranges_from_the_fermi_level": {"−1.5 to 0 eV": 0.6, "−0.3 to 0 eV": 0.38, "0 to 0.3 eV": 0.43, "0 to 1.5 eV": 0.46}, "shares_at_the_fermi_level_percent": {"Pd 4d": 34, "Y 4d": 20, "Sn 5p": 18, "Sn 5s": 2, "the rest": 26}, "states_at_the_fermi_level_per_eV_per_atom_of_its_element": {"Y 4d": 0.37, "Pd 4d": 0.21, "Sn 5s": 0.07, "Sn 5p": 0.69}}, "ground_state": {"method": "r²SCAN", "program": "our DFT code", "energy_above_hull_meV_per_atom": 77, "magnetic_order": "none"}, "notes_on_the_results": {"notes": ["Within 1.5 eV of the Fermi level the density of states, per eV and atom and averaged over about 0.1 eV, is highest (1.13) at the lower end of that range. Within 1.5 eV of the Fermi level it is lowest (0.25) at +0.90 eV."]}, "run_times": {"this_property": ["Our DFT code, r²SCAN single point with density of states (9 atoms, 294 k-points, 1,859-point k-mesh for the density of states): 17 s on 16 vCPUs (AMD EPYC)."]}}